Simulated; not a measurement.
{"subject": "Segregation of Rh to the Σ7 (321)[-111] symmetric tilt boundary of Mo (bcc)", "series": ["Guests at the Σ7 (321)[-111] symmetric tilt boundary of Mo (bcc), in which the guest changes", "Rh at the grain boundaries of Mo (bcc), in which the boundary changes", "Rh at the Σ7 (321)[-111] symmetric tilt boundary of bcc metals, in which the host changes"], "method": "Plane-wave PAW r²SCAN, at a cutoff of 450 eV, with no spin–orbit coupling, zero-point energy or entropy. The periodic cell has 150 sites and one guest for every 0.93 nm² of the boundary, 9.3 Å from its images. Its size is fixed, and its second boundary, whose atoms are held, is 12.9 Å away. The learned potential PET-MAD proposed forms at the boundary from 24 starts. r²SCAN relaxed 6 of those forms, mostly the likeliest to be lowest. The perfect crystal, in a cell of 128 sites, was searched likewise. The starts had the guest both on sites and in holes, and an atom that it replaces goes to the perfect crystal. A guest beside a vacancy wasn't tried, and a large one may lie lower there. Relaxations ran to 0.015 eV/Å, looser than the program's default, on 4 k-points with a Gaussian smearing of 0.25 eV. Each energy is a single point on 26 k-points, at a smearing of 0.15 eV, with a search for lower electronic states, extrapolated to no smearing. In those the program solves a few k-points and interpolates to the rest, which isn't its default, and the search's trials take a coarser mesh. The other cells' meshes are about as dense. The other methods are such single points on r²SCAN's lowest structures, scaled to their own volume of Mo: PBEsol (360 eV, lengths × 0.9932) and RPBE (360 eV, lengths × 1.008). Neighbours are an element's atoms up to 1.25 times as far as its nearest. A segregation energy is a form's energy less that of the guest's lowest form in the perfect crystal, so a negative one means that the boundary binds it. Whether the guest would dissolve or precipitate isn't tested.", "known_errors": "In our tests on 14 cases in metals, twice the area moved the lowest segregation energy by 0.04 eV on average (6% of the mean size, and at most 0.20 eV), and the change in the work of separation by 0.05 eV on average (5% of the mean size, and at most 0.39 eV). Harder searches on other potentials found a form over 0.05 eV lower, in the bulk or at the boundary, in none of 40 random cases, and on the faces in 1 of 40.", "lab_check": "This sort missed its lab check, of segregation energies in metals. Differences between guests' enthalpies in one metal were off by 0.43 eV, or 139% of their measured size. The median of three of our higher-energy boundaries stood for a polycrystal. Ours is the lowest site's energy at 0 K, while a measurement is made hot, and averages over many sites.", "clean_boundary": {"method": "r²SCAN", "crystal": "bcc", "sigma": 7, "disorientation_deg": 38.21, "energy_J_m2": 1.988, "excess_volume_A": 0.24, "work_of_separation_J_m2": 4.53, "roomiest_hole_radius_A": 2.08, "roomiest_hole_radius_in_the_bulk_A": 1.76, "repeat_in_coincidence_cells": 1, "found_by": "A search of 2,444 trials on interatomic potentials, ranked by the learned PET-MAD, varied the grains' slide, the boundary's number of atoms and its repeat, at the crystal's composition. r²SCAN relaxed the lowest candidates, and this is the lowest of those that ended soundly, or the simplest that ties with it."}, "in_the_perfect_crystal": [{"form": "in place of Mo", "r²SCAN": {"site_without_the_guest": {"neighbours": "14 Mo at a mean 2.91 Å", "Voronoi_volume_A3": 15.6}, "guest_to_neighbours_A": {"Mo": [2.76, 2.76, 2.76, 2.76, 2.76, 2.76, 2.76, 2.77, 3.1, 3.1, 3.1, 3.1, 3.11, 3.11]}, "guest_Voronoi_volume_A3": 15.9, "largest_move_of_the_host_A": 0.05, "guest_Bader_charge_e": -0.96}}], "at_the_boundary": [{"form": "in place of Mo, 0.5 Å from the plane (the tightest site)", "such_places_per_nm2": 5.38, "r²SCAN": {"site_without_the_guest": {"neighbours": "11 Mo at a mean 2.80 Å", "Voronoi_volume_A3": 15.5}, "guest_to_neighbours_A": {"Mo": [2.5, 2.55, 2.63, 2.76, 2.76, 2.76, 2.78, 2.91, 2.97, 2.99, 3.04, 3.06]}, "guest_Voronoi_volume_A3": 15.3, "largest_move_of_the_host_A": 0.16, "guest_Bader_charge_e": -1.06, "segregation_energy_eV": -1.22}}, {"form": "in place of Mo, 1.8 Å from the plane", "such_places_per_nm2": 5.38, "r²SCAN": {"site_without_the_guest": {"neighbours": "11 Mo at a mean 2.80 Å", "Voronoi_volume_A3": 15.7}, "guest_to_neighbours_A": {"Mo": [2.55, 2.58, 2.63, 2.72, 2.73, 2.74, 2.78, 2.86, 2.96, 2.98, 3.03, 3.18]}, "guest_Voronoi_volume_A3": 15.4, "largest_move_of_the_host_A": 0.15, "guest_Bader_charge_e": -1.04, "segregation_energy_eV": -0.89}}, {"form": "in place of Mo, 0.8 Å from the plane", "such_places_per_nm2": 5.38, "r²SCAN": {"site_without_the_guest": {"neighbours": "13 Mo at a mean 2.92 Å", "Voronoi_volume_A3": 16.4}, "guest_to_neighbours_A": {"Mo": [2.66, 2.73, 2.74, 2.79, 2.82, 2.82, 2.83, 2.83, 3.04, 3.08, 3.08, 3.1, 3.31]}, "guest_Voronoi_volume_A3": 16.5, "largest_move_of_the_host_A": 0.13, "guest_Bader_charge_e": -0.95, "segregation_energy_eV": -0.76}}, {"form": "in place of Mo, 2.0 Å from the plane", "such_places_per_nm2": 5.38, "r²SCAN": {"site_without_the_guest": {"neighbours": "13 Mo at a mean 2.88 Å", "Voronoi_volume_A3": 15.7}, "guest_to_neighbours_A": {"Mo": [2.63, 2.71, 2.72, 2.74, 2.76, 2.81, 2.82, 2.9, 2.9, 3.03, 3.03, 3.07, 3.26]}, "guest_Voronoi_volume_A3": 15.9, "largest_move_of_the_host_A": 0.31, "guest_Bader_charge_e": -0.94, "segregation_energy_eV": -0.65}}, {"form": "in place of Mo, 0.9 Å from the plane (the roomiest site)", "such_places_per_nm2": 5.38, "r²SCAN": {"site_without_the_guest": {"neighbours": "12 Mo at a mean 2.96 Å", "Voronoi_volume_A3": 18.0}, "guest_to_neighbours_A": {"Mo": [2.62, 2.74, 2.75, 2.77, 2.87, 3.03, 3.05, 3.09, 3.1, 3.13, 3.19]}, "guest_Voronoi_volume_A3": 18.3, "largest_move_of_the_host_A": 0.11, "guest_Bader_charge_e": -0.8, "segregation_energy_eV": -0.46}}, {"form": "in place of Mo, 2.3 Å from the plane", "such_places_per_nm2": 5.38, "r²SCAN": {"site_without_the_guest": {"neighbours": "12 Mo at a mean 2.91 Å", "Voronoi_volume_A3": 17.1}, "guest_to_neighbours_A": {"Mo": [2.64, 2.74, 2.75, 2.76, 2.77, 2.8, 2.82, 2.95, 3.09, 3.1, 3.12, 3.21]}, "guest_Voronoi_volume_A3": 17.1, "largest_move_of_the_host_A": 0.08, "guest_Bader_charge_e": -0.91, "segregation_energy_eV": -0.3}}], "lowest_form": {"segregation_energy_eV": {"r²SCAN": -1.22, "PBEsol": -1.16, "RPBE": -1.1}, "agreement": "The methods agree on the sign. In r²SCAN, PBEsol and RPBE the boundary binds the guest. They span 0.12 eV, or 10% of the largest."}, "cohesion": {"method": "The cell is parted at the weakest cut that was found for the clean boundary (others may be as weak) by 13 Å of vacuum, with a dipole correction, and relaxed. The change in the work of separation is the guest's energy on the faces less that in its lowest form at the boundary (Rice and Wang's measure), so a positive one strengthens it and a negative one embrittles it. This is ideal brittle parting, with no plasticity, and it matters only as far as the guest gathers there. r²SCAN relaxed 3 of the potential's forms on the faces.", "lab_check": "This sort passed its lab check, of the sign of a guest's effect on cohesion in metals. Most of those measurements are loose, and the size of the change is unchecked.", "with_the_guest_in_its_lowest_form_on_or_just_under_either_face": {"form": "in place of Mo, in the outermost plane of a face", "r²SCAN": {"site_without_the_guest": {"neighbours": "8 Mo at a mean 2.80 Å"}, "guest_to_neighbours_A": {"Mo": [2.53, 2.62, 2.71, 2.77, 2.79, 2.92, 3.01, 3.09]}, "largest_move_of_the_host_A": 0.07, "guest_Bader_charge_e": -0.9, "change_in_work_function_eV": 0.02, "segregation_energy_eV": -1.34}, "change_in_work_of_separation_eV_per_guest": {"r²SCAN": -0.13, "PBEsol": -0.07, "RPBE": -0.2}, "at_this_coverage": {"r²SCAN": {"J_m2": -0.02, "percent_of_the_clean_work": -0.5}}, "agreement": "The methods agree on the sign. In r²SCAN, PBEsol and RPBE it lowers the work of separation of the boundary. They span 0.13 eV, or 65% of the largest."}, "with_the_guest_left_where_that_cut_finds_it": "the same form"}, "structure": {"about": "The lowest form at the boundary, relaxed in r²SCAN, in Å, from the guest outwards. The boundary is normal to z.", "cell": [[7.276, 6.806, 0.0], [-6.367, 6.806, 0.0], [0.0, 0.0, 25.746]], "atoms": "Rh 0.00 0.00 0.00; Mo -0.93 -0.25 -2.31; Mo -0.87 -0.58 2.33; Mo 1.00 1.95 1.46; Mo 1.03 2.22 -1.27; Mo -2.76 -0.04 -0.02; Mo 1.06 -2.54 0.24; Mo 2.78 -0.01 -0.02; Mo 1.78 -0.24 -2.29; Mo -1.74 1.91 1.46; Mo 1.85 -0.56 2.29; Mo -1.69 -2.50 0.34; Mo -1.72 2.18 -1.30; Mo 0.02 -2.64 -2.93; Mo 0.06 1.41 3.96; Mo 0.02 1.76 -3.85; Mo 0.05 -2.94 3.06; Mo 0.10 4.25 0.37; Mo -3.58 -0.57 2.34; Mo -3.64 -0.24 -2.34; Mo 3.71 1.95 1.47; Mo 3.72 2.22 -1.32; Mo 3.74 -2.56 0.34; Mo -2.70 -2.64 -2.92; Mo 2.76 -2.65 -2.89; Mo 0.93 -0.69 -4.71; Mo -0.85 -4.60 -1.34; Mo -2.66 1.42 3.96; Mo -0.86 3.85 3.06; Mo 0.97 -1.03 4.79; Mo -2.69 1.78 -3.86; Mo -2.68 -2.95 3.07; Mo 2.79 1.41 3.96; Mo 2.75 1.77 -3.86; Mo 2.78 -2.95 3.04; Mo 4.54 -0.24 -2.32; Mo -4.49 1.93 1.47; Mo -1.80 -0.69 -4.74; Mo -4.44 -2.53 0.37; Mo -0.84 -4.84 1.46; Mo -0.87 4.16 -2.89; Mo 1.88 -4.60 -1.31; Mo 4.60 -0.57 2.32; Mo -1.76 -1.04 4.82; Mo 1.87 3.86 3.08; Mo 1.85 4.16 -2.92; Mo -5.46 -0.02 -0.02; Mo 5.50 -0.02 -0.02; Mo 3.65 -0.69 -4.71; Mo 3.69 -1.03 4.79; Mo -0.89 -3.10 -5.52; Mo 0.94 -5.02 -3.88; Mo -0.89 1.28 -6.38; Mo -4.52 -0.68 -4.73; Mo 1.84 -3.10 -5.51; Mo -0.85 0.91 6.48; Mo -1.79 -5.03 -3.87; Mo 0.96 3.35 5.62; Mo -0.86 -3.45 5.62; Mo -4.49 -1.03 4.81; Mo 0.92 3.71 -5.51; Mo 0.97 6.24 2.33; Mo 1.83 1.28 -6.38; Mo 0.97 -5.39 3.97; Mo -1.77 3.35 5.62; Mo -6.36 -0.23 -2.34; Mo 1.87 0.91 6.48; Mo 1.87 -3.45 5.62; Mo -1.80 3.71 -5.51; Mo -1.75 -5.39 3.96; Mo -3.63 -3.10 -5.52; Mo 0.02 -1.16 -7.24; Mo -3.62 1.28 -6.38; Mo -3.59 0.91 6.48; Mo 0.06 -1.52 7.35; Mo -3.59 -3.46 5.62; Mo 0.06 5.78 4.81; Mo 0.02 6.12 -4.73; Mo -2.71 -1.16 -7.24; Mo 2.75 -1.16 -7.24; Mo 4.56 1.28 -6.38; Mo -2.67 -1.52 7.35; Mo 4.60 0.91 6.48; Mo 2.78 -1.52 7.35; Mo 0.02 -5.53 -6.38; Mo 0.04 2.87 8.13; Mo 0.01 3.23 -8.06; Mo 0.05 -5.90 6.48; Mo 0.92 -3.58 -8.06; Mo 0.92 0.79 -8.89; Mo -1.81 -3.58 -8.06; Mo -2.68 2.87 8.13; Mo 0.95 0.40 8.99; Mo 2.77 2.87 8.13; Mo 0.95 -3.93 8.13; Mo -0.86 5.28 7.34; Mo -2.72 3.23 -8.06; Mo 2.74 3.23 -8.06; Mo -1.81 0.79 -8.90; Mo -5.44 -1.16 -7.24; Mo 5.47 -1.16 -7.24; Mo -1.78 0.40 9.00; Mo -1.77 -3.94 8.13; Mo 1.87 5.28 7.35; Mo 3.65 0.79 -8.89; Mo 3.68 0.40 8.99; Mo -0.88 -1.64 -9.80; Mo -4.54 0.79 -8.90; Mo -4.51 0.40 8.99; Mo 1.85 -1.64 -9.80; Mo -0.88 -1.98 9.96; Mo 1.85 -1.98 9.96; Mo -3.61 -1.64 -9.80; Mo -0.90 -6.02 -8.90; Mo -3.61 -1.98 9.97; Mo -0.84 2.41 10.53; Mo -0.89 2.78 -10.54; Mo 4.58 -1.64 -9.80; Mo 1.89 2.41 10.53; Mo 6.41 0.40 8.99; Mo 1.84 2.78 -10.54; Mo 0.94 4.83 9.96; Mo 0.94 5.16 -9.80; Mo 4.58 -1.98 9.96; Mo 0.02 -4.03 -10.54; Mo -3.56 2.41 10.53; Mo 0.02 0.29 -11.39; Mo 0.07 -4.40 10.53; Mo -3.62 2.78 -10.54; Mo 0.00 -0.01 11.56; Mo -2.71 -4.03 -10.54; Mo -2.71 0.29 -11.39; Mo -2.66 -4.40 10.53; Mo 2.75 0.29 -11.39; Mo 2.73 -0.01 11.56; Mo -2.73 -0.01 11.56; Mo -5.44 0.29 -11.39; Mo 5.48 0.29 -11.39; Mo 0.90 -2.04 -12.49; Mo 5.45 -0.01 11.56; Mo -5.46 -0.01 11.56; Mo -1.83 -2.04 -12.49; Mo 0.96 2.25 12.84; Mo -1.77 2.25 12.84; Mo 3.62 -2.04 -12.49; Mo -0.01 4.77 -12.49; Mo -4.56 -2.04 -12.49; Mo 3.69 2.25 12.84; Mo -0.86 -4.56 12.84; Mo 1.87 -4.55 12.84"}, "run_times": ["relaxations with the learned potential PET-MAD, which propose the guest's sites, 3 runs (128 to 150 atoms): 70 to 178 s each on 16 vCPUs (AMD EPYC).", "r²SCAN relaxation, 12 runs (128 to 150 atoms): 177 to 785 s each on 8 vCPUs (AMD EPYC, AMD EPYC 9755, Intel Xeon).", "r²SCAN single point, with a search for lower electronic states, in the DFT code, 8 runs (128 to 150 atoms): 340 to 1,630 s each on 16 vCPUs (AMD EPYC, AMD EPYC 9755, Intel Xeon, Intel Xeon 6975P-C).", "PBEsol stresses of the perfect crystal, for its lattice, in the DFT code (1 atoms): 5 s on 16 vCPUs (AMD EPYC).", "PBEsol single point, with a search for lower electronic states, in the DFT code (128 atoms): 243 s on 16 vCPUs (AMD EPYC).", "PBEsol single point, with a search for lower electronic states, in the DFT code (128 atoms): 25 s on one H200.", "RPBE stresses of the perfect crystal, for its lattice, in the DFT code (1 atoms): 4 s on 16 vCPUs (AMD EPYC).", "RPBE single point, with a search for lower electronic states, in the DFT code (128 atoms): 309 s on 16 vCPUs (Intel Xeon).", "RPBE single point, with a search for lower electronic states, in the DFT code (128 atoms): 15 s on one H200.", "r²SCAN single point, with a search for lower electronic states, in the DFT code, 2 runs (150 atoms): 36 to 58 s each on one H200.", "PBEsol single point, with a search for lower electronic states, in the DFT code, 4 runs (150 atoms): 21 to 35 s each on one H100.", "RPBE single point, with a search for lower electronic states, in the DFT code, 4 runs (150 atoms): 28 to 47 s each on one H100.", "r²SCAN relaxation (150 atoms): 15 s on one H200.", "r²SCAN relaxation, 3 runs (150 to 151 atoms): 457 to 475 s each on 16 vCPUs (AMD EPYC).", "r²SCAN relaxation (150 atoms): 28 s on one H100.", "r²SCAN single point, with a search for lower electronic states, in the DFT code (150 atoms): 82 s on one H100."]}